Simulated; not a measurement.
{"formula": "NbHPo2", "space_group": "R3m", "property": "band gap", "method": {"name": "HSE06, without phonons or spin–orbit coupling, but for the values that name the coupling", "program": "dft", "known_error": "We have no test against measurement on compounds of Po or At, and in our tests on 56 of Tl, Pb or Bi, HSE06 without spin–orbit coupling missed the measured gap by 0.5 eV on average, and was usually too wide."}, "notes": ["HSE06's band edges were sought on its k-mesh, at points where the ground state's bands lie at or near their edges, and where its own levels pointed to a narrower gap. So a place that symmetry doesn't fix is usually taken from those bands, and is only rough.", "The change that spin–orbit coupling makes to the gap is from HSE06 made self-consistent with it.", "In our tests on 16 gaps under 4 eV, HSE06 with the coupling was 0.2 eV narrower than measured on average, and it can be 1 eV narrower in an ionic crystal.", "Coordinates of k are in the reciprocal axes of the conventional cell.", "The remaining notes are on the crystal's structure and ground state.", "Nearly all the compounds of Po from which the hull is built are copies of like elements' compounds, so a missing competing phase is likelier than usual."], "structure": {"cell": {"a": 3.67, "c": 22.648}, "sites": [["Nb", "3a", 0, 0, 0], ["H", "3a", 0, 0, 0.333], ["Po", "3a", 0, 0, 0.5777], ["Po", "3a", 0, 0, 0.7555]], "relaxed_in": "r²SCAN+rVV10", "starting_structure": "a guess, made by putting other elements into another crystal's structure, with its cell estimated from like compounds, by learned potentials and a fit to DFT's volumes"}, "values": {"band_gap_eV": 1.04, "gap_type": "indirect", "valence_top_at": "zone-boundary point k = (0.5, 0, 0.5)", "conduction_bottom_at": "near k = (0.19, 0.19, 0)", "least_direct_gap_eV": 1.65, "least_direct_gap_at": "near k = (0.18, 0.18, 0)", "band_gap_with_spin_orbit_eV": 0.87, "least_direct_gap_with_spin_orbit_eV": 1.18}, "ground_state": {"method": "r²SCAN+rVV10", "program": "dft", "energy_above_hull_meV_per_atom": 0, "band_gap_eV": 0.75, "band_gap_with_spin_orbit_eV": 0.58, "magnetic_order": "none"}, "run_times": {"this_property": ["HSE06 single point with band energies, 2 runs (4 atoms): 15 s (49 k-points, bands at 5 k-points) and 34 s (200 k-points, bands at 4 k-points) on 16 vCPUs (AMD EPYC).", "HSE06 single point (4 atoms, 200 k-points): 20 s on 16 vCPUs (AMD EPYC).", "HSE06+SOC single point with band energies (4 atoms, 49 k-points, bands at 5 k-points): 87 s on 16 vCPUs (AMD EPYC).", "Together these used 42 vCPU-minutes."]}}